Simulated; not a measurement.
{"series": "Re clusters on α-cristobalite SiO₂(101) with 4.9 single silanols per nm²", "what_changes": "the number of atoms", "about": "These values are gathered from the members' own records, and the series may have further members that aren't given here. A pair of members is compared in the methods that have both. The methods disagree on it if two put it in opposite orders, each by more than any stated margin, and it's otherwise too close to tell if one is within that margin. Signs are counted likewise. A percentage is null where the mean size is within the margin. Agreement between methods doesn't show that they're right.", "quantities": [{"quantity": "heaped less flat, for the whole cluster (positive if flat is lower), in eV", "methods_and_checks": ["Slab DFT in our DFT code, on the lowest flat and heaped clusters that a search with learned potentials and DFT found. Each semilocal method relaxed those, and any hybrid's or VASP's values are single points. A positive binding is a gain. One that breaks or much stretches a bond of the slab counts as reacted, and is used only where no other was found, or where most clusters react. A cluster is heaped if an atom sits on top of others, or stands over 1.2 Å above one and clearly further from the slab, so an upright one counts. Any other is called flat, and can be tilted, puckered or even three-dimensional. Either may be a saddle. This method missed our own marks against measurements. In r²SCAN+rVV10, dimers' binding on metals had a median error of 47% (0.09 eV; always guessing the measured median gives 34%), too strong in 6 of 14, with the right sign in 10 of 11 changes over 0.1 eV. Lone atoms' binding, nearly all on metals, had a median error of 26% (0.53 eV; always guessing the measured median gives 15%), too strong in 21 of 26, with the right sign in 48 of 62 changes over 0.1 eV. Whether the flat cluster of six is the lower gave the observed wetting in 50 of 59 pairs, and wrongly said 'wets' in 9 and 'does not wet' in 0, while guessing that metals alone are wetted gets 50. No nitride, silica or passivated face was among these. The search can miss a form's lowest cluster, and the slab, its mesh or a sheet's cell can be too small. A search of twice the effort from another seed, on 25 random pairs whose surface mostly stays intact, ended over 0.1 eV lower for 8 of 129 structures and as much higher for 1 (by at most 1.2 eV, or 11% of that one's binding against free atoms). It found 6 forms that the first hadn't, and missed 3. With a denser mesh (and a metal one layer thicker) or a wider sheet, the binding per atom of 12 clusters of four against free atoms moved by at most 0.09 eV (2%). Heaped less flat moved by at most 0.11 eV (10% of its mean size), but for one case whose new search missed the lowest heap, by 2.0 eV."], "members": [{"member": "2 atoms", "note": "A reacted structure lies 1.1 eV lower in r²SCAN+rVV10. Its own record lists doubts.", "r²SCAN+rVV10": -0.22, "PBEsol": -0.59, "rev-vdW-DF2": -0.29, "HSE06+D3(BJ)": -0.18}, {"member": "3 atoms", "note": "Its flat form's atoms differ in height by 1.4 Å, so that form isn't a level layer. A reacted structure lies 2.2 eV lower in r²SCAN+rVV10. Its own record lists doubts.", "r²SCAN+rVV10": 0.17, "PBEsol": 0.19, "rev-vdW-DF2": 0.11}, {"member": "4 atoms", "note": "Its flat form's atoms differ in height by 1.1 Å, so that form isn't a level layer. A reacted structure lies 2.2 eV lower in r²SCAN+rVV10. Its own record lists doubts.", "r²SCAN+rVV10": -0.29, "rev-vdW-DF2": 0.02, "HSE06+D3(BJ)": -0.3}, {"member": "6 atoms", "note": "A reacted structure lies 2.2 eV lower in r²SCAN+rVV10. Its own record lists doubts.", "r²SCAN+rVV10": -4.41, "HSE06+D3(BJ)": -4.28}], "agreement": {"margin": 0.05, "all methods": {"on_each_member's_sign": {"agree": 3, "disagree": 0, "too_close_to_tell": 1}, "on_each_pair's_order": {"agree": 4, "disagree": 1}}, "rev-vdW-DF2 against r²SCAN+rVV10": {"on_each_member's_sign": {"agree": 2, "disagree": 0, "too_close_to_tell": 1}, "on_each_pair's_order": {"agree": 2, "disagree": 1}, "mean_difference": 0.06, "mean_absolute_difference_as_percent_of_the_mean_size": 64.7, "mean_absolute_difference_in_changes_between_members_as_percent_of_their_mean_size": 82.6}, "HSE06+D3(BJ) against r²SCAN+rVV10": {"on_each_member's_sign": {"agree": 3, "disagree": 0}, "on_each_pair's_order": {"agree": 3, "disagree": 0}, "mean_difference": 0.0533, "mean_absolute_difference_as_percent_of_the_mean_size": 3.7, "mean_absolute_difference_in_changes_between_members_as_percent_of_their_mean_size": 3.3}, "PBEsol against r²SCAN+rVV10": {"on_each_member's_sign": {"agree": 2, "disagree": 0}, "on_each_pair's_order": {"agree": 1, "disagree": 0}, "mean_difference": -0.175, "mean_absolute_difference_as_percent_of_the_mean_size": 100.0, "mean_absolute_difference_in_changes_between_members_as_percent_of_their_mean_size": 100.0}}}, {"quantity": "binding of the last atom, against a lone adatom, in eV", "methods_and_checks": ["Slab DFT in our DFT code, on the lowest flat and heaped clusters that a search with learned potentials and DFT found. Each semilocal method relaxed those, and any hybrid's or VASP's values are single points. A positive binding is a gain. One that breaks or much stretches a bond of the slab counts as reacted, and is used only where no other was found, or where most clusters react. A cluster is heaped if an atom sits on top of others, or stands over 1.2 Å above one and clearly further from the slab, so an upright one counts. Any other is called flat, and can be tilted, puckered or even three-dimensional. Either may be a saddle. This method missed our own marks against measurements. In r²SCAN+rVV10, dimers' binding on metals had a median error of 47% (0.09 eV; always guessing the measured median gives 34%), too strong in 6 of 14, with the right sign in 10 of 11 changes over 0.1 eV. Lone atoms' binding, nearly all on metals, had a median error of 26% (0.53 eV; always guessing the measured median gives 15%), too strong in 21 of 26, with the right sign in 48 of 62 changes over 0.1 eV. Whether the flat cluster of six is the lower gave the observed wetting in 50 of 59 pairs, and wrongly said 'wets' in 9 and 'does not wet' in 0, while guessing that metals alone are wetted gets 50. No nitride, silica or passivated face was among these. The search can miss a form's lowest cluster, and the slab, its mesh or a sheet's cell can be too small. A search of twice the effort from another seed, on 25 random pairs whose surface mostly stays intact, ended over 0.1 eV lower for 8 of 129 structures and as much higher for 1 (by at most 1.2 eV, or 11% of that one's binding against free atoms). It found 6 forms that the first hadn't, and missed 3. With a denser mesh (and a metal one layer thicker) or a wider sheet, the binding per atom of 12 clusters of four against free atoms moved by at most 0.09 eV (2%). Heaped less flat moved by at most 0.11 eV (10% of its mean size), but for one case whose new search missed the lowest heap, by 2.0 eV."], "members": [{"member": "2 atoms", "note": "A reacted structure lies 1.1 eV lower in r²SCAN+rVV10. Its own record lists doubts.", "r²SCAN+rVV10": 3.6, "PBEsol": 5.39, "rev-vdW-DF2": 4.69, "HSE06+D3(BJ)": 2.67}, {"member": "3 atoms", "note": "Its flat form's atoms differ in height by 1.4 Å, so that form isn't a level layer. A reacted structure lies 2.2 eV lower in r²SCAN+rVV10. Its own record lists doubts.", "r²SCAN+rVV10": 3.84, "PBEsol": 4.54, "rev-vdW-DF2": 4.26}, {"member": "4 atoms", "note": "Its flat form's atoms differ in height by 1.1 Å, so that form isn't a level layer. A reacted structure lies 2.2 eV lower in r²SCAN+rVV10. Its own record lists doubts.", "r²SCAN+rVV10": 5.15, "PBEsol": 6.24, "rev-vdW-DF2": 5.61}, {"member": "5 atoms", "note": "A reacted structure lies 2.2 eV lower in r²SCAN+rVV10. Its own record lists doubts.", "r²SCAN+rVV10": 4.66, "PBEsol": 5.46, "rev-vdW-DF2": 4.98}, {"member": "6 atoms", "note": "A reacted structure lies 2.2 eV lower in r²SCAN+rVV10. Its own record lists doubts.", "r²SCAN+rVV10": 7.42, "PBEsol": 8.4, "rev-vdW-DF2": 7.71}], "agreement": {"margin": 0.05, "all methods": {"on_each_member's_sign": {"agree": 5, "disagree": 0}, "on_each_pair's_order": {"agree": 9, "disagree": 1}}, "PBEsol against r²SCAN+rVV10": {"on_each_member's_sign": {"agree": 5, "disagree": 0}, "on_each_pair's_order": {"agree": 9, "disagree": 1}, "mean_difference": 1.07, "mean_absolute_difference_as_percent_of_the_mean_size": 21.7, "mean_absolute_difference_in_changes_between_members_as_percent_of_their_mean_size": 27.6}, "rev-vdW-DF2 against r²SCAN+rVV10": {"on_each_member's_sign": {"agree": 5, "disagree": 0}, "on_each_pair's_order": {"agree": 9, "disagree": 1}, "mean_difference": 0.516, "mean_absolute_difference_as_percent_of_the_mean_size": 10.5, "mean_absolute_difference_in_changes_between_members_as_percent_of_their_mean_size": 19.4}}}, {"quantity": "energy per atom over the bulk metal, in eV", "methods_and_checks": ["Slab DFT in our DFT code, on the lowest flat and heaped clusters that a search with learned potentials and DFT found. Each semilocal method relaxed those, and any hybrid's or VASP's values are single points. A positive binding is a gain. One that breaks or much stretches a bond of the slab counts as reacted, and is used only where no other was found, or where most clusters react. A cluster is heaped if an atom sits on top of others, or stands over 1.2 Å above one and clearly further from the slab, so an upright one counts. Any other is called flat, and can be tilted, puckered or even three-dimensional. Either may be a saddle. This method missed our own marks against measurements. In r²SCAN+rVV10, dimers' binding on metals had a median error of 47% (0.09 eV; always guessing the measured median gives 34%), too strong in 6 of 14, with the right sign in 10 of 11 changes over 0.1 eV. Lone atoms' binding, nearly all on metals, had a median error of 26% (0.53 eV; always guessing the measured median gives 15%), too strong in 21 of 26, with the right sign in 48 of 62 changes over 0.1 eV. Whether the flat cluster of six is the lower gave the observed wetting in 50 of 59 pairs, and wrongly said 'wets' in 9 and 'does not wet' in 0, while guessing that metals alone are wetted gets 50. No nitride, silica or passivated face was among these. The search can miss a form's lowest cluster, and the slab, its mesh or a sheet's cell can be too small. A search of twice the effort from another seed, on 25 random pairs whose surface mostly stays intact, ended over 0.1 eV lower for 8 of 129 structures and as much higher for 1 (by at most 1.2 eV, or 11% of that one's binding against free atoms). It found 6 forms that the first hadn't, and missed 3. With a denser mesh (and a metal one layer thicker) or a wider sheet, the binding per atom of 12 clusters of four against free atoms moved by at most 0.09 eV (2%). Heaped less flat moved by at most 0.11 eV (10% of its mean size), but for one case whose new search missed the lowest heap, by 2.0 eV."], "members": [{"member": "2 atoms", "note": "A reacted structure lies 1.1 eV lower in r²SCAN+rVV10. Its own record lists doubts.", "r²SCAN+rVV10": 5.73, "PBEsol": 5.74, "rev-vdW-DF2": 5.47}, {"member": "3 atoms", "note": "Its flat form's atoms differ in height by 1.4 Å, so that form isn't a level layer. A reacted structure lies 2.2 eV lower in r²SCAN+rVV10. Its own record lists doubts.", "r²SCAN+rVV10": 5.05, "PBEsol": 5.12, "rev-vdW-DF2": 4.84}, {"member": "4 atoms", "note": "Its flat form's atoms differ in height by 1.1 Å, so that form isn't a level layer. A reacted structure lies 2.2 eV lower in r²SCAN+rVV10. Its own record lists doubts.", "r²SCAN+rVV10": 4.38, "PBEsol": 4.39, "rev-vdW-DF2": 4.18}, {"member": "5 atoms", "note": "A reacted structure lies 2.2 eV lower in r²SCAN+rVV10. Its own record lists doubts.", "r²SCAN+rVV10": 4.08, "PBEsol": 4.11, "rev-vdW-DF2": 3.91}, {"member": "6 atoms", "note": "A reacted structure lies 2.2 eV lower in r²SCAN+rVV10. Its own record lists doubts.", "r²SCAN+rVV10": 3.42, "PBEsol": 3.43, "rev-vdW-DF2": 3.28}], "agreement": {"margin": 0.04, "all methods": {"on_each_member's_sign": {"agree": 5, "disagree": 0}, "on_each_pair's_order": {"agree": 10, "disagree": 0}}, "PBEsol against r²SCAN+rVV10": {"on_each_member's_sign": {"agree": 5, "disagree": 0}, "on_each_pair's_order": {"agree": 10, "disagree": 0}, "mean_difference": 0.026, "mean_absolute_difference_as_percent_of_the_mean_size": 0.6, "mean_absolute_difference_in_changes_between_members_as_percent_of_their_mean_size": 2.5}, "rev-vdW-DF2 against r²SCAN+rVV10": {"on_each_member's_sign": {"agree": 5, "disagree": 0}, "on_each_pair's_order": {"agree": 10, "disagree": 0}, "mean_difference": -0.196, "mean_absolute_difference_as_percent_of_the_mean_size": 4.3, "mean_absolute_difference_in_changes_between_members_as_percent_of_their_mean_size": 5.0}}}]}